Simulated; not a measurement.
{"material": "Pm-3m ScAl₃(110) on P-4m2 AlInP₂(100) [zincblende (110)]", "family": "metals on semiconductors and insulators", "design": {"substrate": "AlInP2", "film": "ScAl3", "fit": 1}, "method": "One abrupt interface between two stoichiometric slabs in vacuum, at 0 K, with the film strained to the substrate. Indices are on the axes of each space group's standard setting. Each crystal was relaxed beforehand in r²SCAN+rVV10 in VASP. The learned potential PET-MAD ranked its faces and endings, and with D3 chose the arrangement, and but for magnetic metals and some other magnets set the film's thinning and inner displacements and each slab's far face, which DFT holds as they are. r²SCAN+rVV10 in our DFT code (PAW, 480 eV, dipole correction) relaxed up to 6 Å on each side of the interface, and the same atoms of each slab alone, for up to three pairs of endings. The values are those of the pair with the highest work of separation less the cost of its two cuts, which is the potential's less what the bare slabs gain in DFT. Band edges are those of the unstrained bulk crystals in HSE06, plus any spin–orbit shift from r²SCAN in VASP, lined up by the atoms' potentials in each slab's middle, and followed to the interface along any field there.", "check_against_measurements": {"summary": "The barriers were compared with published measurements on 249 pairs, whatever face was measured and with a pair's two barriers related by its measured gap, and were 0.45 eV off for electrons and 0.53 for holes (root mean square), with the largest misses on wide gaps. Their differences between two substrates under one metal beat predicting none, though for electrons only narrowly without the gaps of over 5 eV, but those between two metals on one substrate didn't: they were 0.44 eV off against 0.38, though 70% of those measured at 0.2 eV or more had the right sign. The works were compared with those of 62 pairs, mostly from liquid drops on ceramics or glass and then raised by 28% (the median by which the solid metals' calculated surface energies exceed their liquids' measured surface tensions), and were 0.76 J/m² too high on average, most of all on nitrides, SiC and diamond, and their differences were worse than predicting none (1.04 against 0.54 J/m²). The dipole is unchecked. Where two metals' barriers were calculated to differ by 0.65 eV or more, the measured difference was typically a third of that, so a ranking of metals is the calculation's, and may not hold in real contacts. The 25 electron barriers that were calculated at 0.6 eV or less, with 1.5 eV or more for holes, were 0.5 eV too low on average. About a fifth of the library was added after this comparison: most of its magnets, ordered alloys and semimetals, every crystal of over 24 atoms, and those with Pr, Nd or a noble gas. Eleven electron barriers with those metals, seven of them Cr's, were then 0.77 eV off, or 0.43 without Cr on BN, which was 2.2 eV too low. Three more were stopped unfinished.", "properties": {"electron barrier": {"bar": "missed, with an error in a change of substrate of 0.63 eV, against a bar of 0.40 and 1.31 for predicting no change", "least_change_taken_as_resolved": "0.65 eV"}, "hole barrier": {"bar": "missed, with an error in a change of substrate of 0.80 eV, against a bar of 0.40 and 1.71 for predicting no change", "least_change_taken_as_resolved": "0.8 eV"}}, "failed": {"a barrier's change between two metals on one substrate": "an error of 0.44 eV, against a bar of 0.40 and 0.38 for predicting no change", "work of separation": "an error in a change of 1.04 J/m², against a bar of 0.45 and 0.54 for predicting no change"}}, "known_limit": "Against measurements of liquid metals on crystals with a gap, this method's works of separation did worse than predicting no change. They are those of ideal, clean faces, and can be many times the measured ones, above all on diamond, SiC and nitrides.", "warnings": ["Under this face, AlInP₂'s ordered cell has planes with unlike shares of In and Al, where a random alloy's are alike. So its bare levels and the values belong to this ordering and ending, and needn't be the alloy's.", "AlInP₂ is a small ordered cell, which stands for a crystal whose mixed atoms are usually disordered. Its gap and band edges may differ from a random one's by a few tenths of an eV.", "Nothing tests how far the two crystals would react in time, or whether this interface could be grown. Other faces, endings or oxygen contents can give very different values."], "substrate": {"formula": "AlInP2", "space_group": "P-4m2", "lattice_lengths_A": [4.0, 4.0, 5.688], "face": "(100)", "cells_in_the_ending": 1, "outer_planes_before_relaxing": "InP, AlP at 2.0 Å", "on_the_relaxed_bare_face": "each element's outermost atom lies at a depth of 0.0 Å for P, 0.6 Å for In and 2.1 Å for Al", "hse06_gap_eV": 2.19, "r2scan_rvv10_gap_without_spin_orbit_coupling_eV": 1.84, "spin_orbit_coupling_included": true, "bare_ionisation_energy_eV": 5.78, "bare_electron_affinity_eV": 3.59}, "film": {"formula": "ScAl3", "space_group": "Pm-3m", "lattice_lengths_A": [4.079, 4.079, 4.079], "face": "(110)", "cells_in_the_ending": 1, "outer_planes_before_relaxing": "ScAl, Al₂ at 1.4 Å, ScAl at 2.9 Å", "on_the_relaxed_bare_face": "each element's outermost atom lies at a depth of 0.0 Å for Sc and 0.0 Å for Al", "note": "The lattice lengths are the unstrained crystal's, and the bare levels the strained film's.", "bare_work_function_eV": 3.51}, "fit": "1 cell of ScAl₃(110) on 1 of AlInP₂(100), with [001] along [010], in 22.7 Å² and 36 atoms; the film is strained by −1.4% and −2.0% in the plane and +1.1% along its normal", "values": {"electron_barrier_eV": 1.12, "hole_barrier_eV": 1.06, "work_of_separation_J_per_m2": 1.88, "shortest_distance_across_A": 2.67, "interface_dipole_eV": -1.2}, "standard_errors": {"work_of_separation_J_per_m2": 0.03, "electron_barrier_eV": 0.03, "hole_barrier_eV": 0.03, "interface_dipole_eV": 0.12, "shortest_distance_across_A": 0.02}, "definitions": {"electron_barrier_eV": "The substrate's conduction edge less the Fermi level.", "hole_barrier_eV": "The Fermi level less the substrate's valence edge.", "work_of_separation_J_per_m2": "The energy to part the interface into two relaxed slabs, with the film still strained.", "shortest_distance_across_A": "The shortest distance between an atom of the substrate and one of the film.", "interface_dipole_eV": "How far joining raises the film's levels against the substrate's, from where a common vacuum level puts them.", "standard_errors": "Rough allowances for tied endings, a field in a slab, charge in r²SCAN's bands or a semimetal's gap on the k-mesh. They aren't statistical, and leave out the method's own error."}, "search": ["the learned potential PET-MAD, with D3's dispersion, relaxed 32 placings of 4 pairs of endings, and has a work of separation of 2.02 J/m² for this one", "AlInP₂ ends, before relaxing and in one cell of its face, in InP, AlP at 2.0 Å", "ScAl₃ ends, before relaxing and in one cell of its face, in ScAl, Al₂ at 1.4 Å, ScAl at 2.9 Å", "AlInP₂'s indices are on its ordered cell's axes, and its (100) is the (110) face of its parent zincblende"], "other_endings": ["in the same DFT with AlInP₂ ending in AlP, InP at 2.0 Å, which ranks 0.05 J/m² behind: electron barrier 1.18 eV, hole barrier 1.00 eV, dipole −1.44 eV and work of separation 1.82 J/m², with a bare ionisation energy of 5.96 eV for AlInP₂ and Al–Al nearest across (its joined cell's furthest atom, of Sc, moved 0.20 Å)", "in the same DFT with ScAl₃ ending in Al₂, ScAl at 1.4 Å, Al₂ at 2.9 Å, which ranks 0.35 J/m² behind: electron barrier 0.71 eV, hole barrier 1.47 eV, dipole −0.20 eV and work of separation 1.52 J/m², with a bare work function of 4.11 eV for ScAl₃ and Al–P nearest across (its joined cell's furthest atom, of In, moved 0.30 Å)", "another pair of endings ties with the first, in this ranking or in the potential's alone, so its values could have come first"], "bonding": "shortest distance across 2.67 Å (Al–In, the film's atom first); contacts within 1.17 times their covalent radii and 0.7 Å of both atoms' shortest: Al–In 4.4 per nm² at 2.67 Å, Sc–P 8.8 per nm² at 2.86 Å, Sc–In 4.4 per nm² at 3.02 Å", "structure": {"cell_A": [[4.0, 0.0, 0.0], [0.0, 5.688, 0.0], [0.0, 0.0, 44.8]], "symbols": "Al P In P Al P In P Al P In P Al P In P Al P In P Al Al Sc Al Al Al Sc Al Al Al Sc Al Al Al Sc Al", "substrate_atoms": 20, "positions_from_the_learned_potential_A": [[2.0, 2.47, 7.71], [4.0, 1.45, 7.04], [0.0, 0.02, 9.16], [2.0, 4.16, 9.33], [2.0, 2.83, 11.31], [0.0, 1.53, 11.25], [0.0, 0.0, 13.28], [2.0, 4.14, 13.28], [2.0, 2.84, 15.28], [0.0, 1.55, 15.28], [0.0, 0.0, 17.28], [2.0, 4.14, 17.28], [2.0, 2.84, 19.28], [0.0, 1.55, 19.28], [4.0, 5.68, 21.26], [2.0, 4.13, 21.28], [1.99, 2.88, 23.3], [3.99, 1.57, 23.25], [4.0, 0.09, 25.25], [2.0, 4.02, 25.36], [1.99, 2.2, 37.76], [2.0, 4.92, 37.76], [3.99, 0.72, 36.3], [4.0, 3.56, 36.51], [2.0, 4.97, 34.91], [2.0, 2.16, 34.91], [4.0, 3.56, 33.43], [4.0, 0.72, 33.43], [2.0, 2.16, 31.95], [2.0, 4.96, 31.95], [4.0, 0.72, 30.59], [4.0, 3.56, 30.48], [2.0, 4.97, 29.05], [2.0, 2.18, 29.02], [4.0, 3.6, 27.33], [4.0, 0.78, 27.81]], "relaxed_positions_A": [[2.0, 2.47, 7.71], [4.0, 1.45, 7.04], [0.0, 0.02, 9.16], [2.0, 4.16, 9.33], [2.0, 2.83, 11.31], [0.0, 1.53, 11.25], [0.0, 0.0, 13.28], [2.0, 4.14, 13.28], [2.0, 2.84, 15.28], [0.0, 1.55, 15.28], [0.0, 0.0, 17.28], [2.0, 4.14, 17.28], [2.0, 2.84, 19.28], [0.0, 1.55, 19.28], [4.0, 5.67, 21.27], [2.0, 4.13, 21.27], [2.0, 2.87, 23.3], [4.0, 1.57, 23.25], [4.0, 0.09, 25.25], [2.0, 4.04, 25.34], [1.99, 2.21, 37.8], [1.99, 4.94, 37.8], [3.99, 0.74, 36.33], [4.0, 3.58, 36.55], [2.0, 4.98, 34.95], [2.0, 2.18, 34.94], [4.0, 3.58, 33.47], [4.0, 0.74, 33.46], [2.0, 2.18, 31.98], [2.0, 4.98, 31.98], [4.0, 0.74, 30.61], [4.0, 3.58, 30.52], [2.0, 4.98, 29.07], [2.0, 2.19, 29.05], [4.0, 3.59, 27.34], [4.0, 0.77, 27.83]], "largest_force_eV_per_A": 0.02}, "run_times": ["structure search with the learned potential PET-MAD and D3 (36 atoms): 90 s on 16 vCPUs (AMD EPYC).", "r²SCAN+rVV10 potentials and edges of a bulk crystal in our DFT code (4 atoms): 5 s on 16 vCPUs (AMD EPYC).", "HSE06 band edges of a bulk crystal in our DFT code (4 atoms): 7 s on 16 vCPUs (AMD EPYC).", "r²SCAN+rVV10 relaxation of a slab in our DFT code, 7 runs (16 to 36 atoms): 16 to 95 s each on 16 vCPUs (AMD EPYC, Intel Xeon).", "r²SCAN+rVV10 single point of a slab in our DFT code, 7 runs (16 to 36 atoms): 10 to 55 s each on 16 vCPUs (AMD EPYC, Intel Xeon)."]}